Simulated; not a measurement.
{"material": "Cmcm TiSi₂(010) on Fm-3m CaS(100)", "family": "metals on semiconductors and insulators", "design": {"substrate": "CaS", "film": "TiSi2 Cmcm", "fit": 1}, "method": "One abrupt interface between two stoichiometric slabs in vacuum, at 0 K, with the film strained to the substrate. Indices are on the axes of each space group's standard setting. Each crystal was relaxed beforehand in r²SCAN+rVV10 in VASP. The learned potential PET-MAD ranked its faces and endings, and with D3 chose the arrangement, and but for magnetic metals and some other magnets set the film's thinning and inner displacements and each slab's far face, which DFT holds as they are. r²SCAN+rVV10 in our DFT code (PAW, 480 eV, dipole correction) relaxed up to 6 Å on each side of the interface, and the same atoms of each slab alone, for up to three pairs of endings. The values are those of the pair with the highest work of separation less the cost of its two cuts, which is the potential's less what the bare slabs gain in DFT. Band edges are those of the unstrained bulk crystals in HSE06, plus any spin–orbit shift from r²SCAN in VASP, lined up by the atoms' potentials in each slab's middle, and followed to the interface along any field there.", "check_against_measurements": {"summary": "The barriers were compared with published measurements on 249 pairs, whatever face was measured and with a pair's two barriers related by its measured gap, and were 0.45 eV off for electrons and 0.53 for holes (root mean square), with the largest misses on wide gaps. Their differences between two substrates under one metal beat predicting none, though for electrons only narrowly without the gaps of over 5 eV, but those between two metals on one substrate didn't: they were 0.44 eV off against 0.38, though 70% of those measured at 0.2 eV or more had the right sign. The works were compared with those of 62 pairs, mostly from liquid drops on ceramics or glass and then raised by 28% (the median by which the solid metals' calculated surface energies exceed their liquids' measured surface tensions), and were 0.76 J/m² too high on average, most of all on nitrides, SiC and diamond, and their differences were worse than predicting none (1.04 against 0.54 J/m²). The dipole is unchecked. Where two metals' barriers were calculated to differ by 0.65 eV or more, the measured difference was typically a third of that, so a ranking of metals is the calculation's, and may not hold in real contacts. The 25 electron barriers that were calculated at 0.6 eV or less, with 1.5 eV or more for holes, were 0.5 eV too low on average. About a fifth of the library was added after this comparison: most of its magnets, ordered alloys and semimetals, every crystal of over 24 atoms, and those with Pr, Nd or a noble gas. Eleven electron barriers with those metals, seven of them Cr's, were then 0.77 eV off, or 0.43 without Cr on BN, which was 2.2 eV too low. Three more were stopped unfinished.", "properties": {"electron barrier": {"bar": "missed, with an error in a change of substrate of 0.63 eV, against a bar of 0.40 and 1.31 for predicting no change", "least_change_taken_as_resolved": "0.65 eV"}, "hole barrier": {"bar": "missed, with an error in a change of substrate of 0.80 eV, against a bar of 0.40 and 1.71 for predicting no change", "least_change_taken_as_resolved": "0.8 eV"}}, "failed": {"a barrier's change between two metals on one substrate": "an error of 0.44 eV, against a bar of 0.40 and 0.38 for predicting no change", "work of separation": "an error in a change of 1.04 J/m², against a bar of 0.45 and 0.54 for predicting no change"}}, "known_limit": "Against measurements of liquid metals on crystals with a gap, this method's works of separation did worse than predicting no change. They are those of ideal, clean faces, and can be many times the measured ones, above all on diamond, SiC and nitrides. Our DFT code often warns that a k-mesh, which is shifted off Γ, lacks the crystal's symmetry. For 107 bulk crystals with that warning, the HSE06 gaps were within 0.1 eV of VASP's. Its effect on the slabs is untested.", "warnings": ["Nothing tests how far the two crystals would react in time, or whether this interface could be grown. Other faces, endings or oxygen contents can give very different values."], "substrate": {"formula": "CaS", "space_group": "Fm-3m", "lattice_lengths_A": [5.684, 5.684, 5.684], "face": "(100)", "cells_in_the_ending": 1, "outer_planes_before_relaxing": "CaS, CaS at 2.8 Å", "on_the_relaxed_bare_face": "each element's outermost atom lies at a depth of 0.0 Å for S and 0.1 Å for Ca", "hse06_gap_eV": 3.4, "r2scan_rvv10_gap_without_spin_orbit_coupling_eV": 2.75, "spin_orbit_coupling_included": false, "bare_ionisation_energy_eV": 5.45, "bare_electron_affinity_eV": 2.06}, "film": {"formula": "TiSi2", "space_group": "Cmcm", "lattice_lengths_A": [3.522, 13.501, 3.563], "face": "(010)", "cells_in_the_ending": 1, "outer_planes_before_relaxing": "Ti, Si at 0.6 Å, Si at 2.2 Å, Ti at 2.8 Å", "on_the_relaxed_bare_face": "each element's outermost atom lies at a depth of 0.0 Å for Ti and 0.1 Å for Si", "note": "The lattice lengths are the unstrained crystal's, and the bare levels the strained film's.", "bare_work_function_eV": 3.71}, "fit": "5 cells of TiSi₂(010) on 4 of CaS(100), with [10-2] along [011], in 64.6 Å² and 116 atoms; the film is strained by +2.1% and +0.9% in the plane and −0.6% along its normal", "values": {"electron_barrier_eV": 0.85, "hole_barrier_eV": 2.54, "work_of_separation_J_per_m2": 0.87, "shortest_distance_across_A": 2.76, "interface_dipole_eV": 0.8}, "standard_errors": {}, "definitions": {"electron_barrier_eV": "The substrate's conduction edge less the Fermi level.", "hole_barrier_eV": "The Fermi level less the substrate's valence edge.", "work_of_separation_J_per_m2": "The energy to part the interface into two relaxed slabs, with the film still strained.", "shortest_distance_across_A": "The shortest distance between an atom of the substrate and one of the film.", "interface_dipole_eV": "How far joining raises the film's levels against the substrate's, from where a common vacuum level puts them."}, "search": ["the learned potential PET-MAD, with D3's dispersion, relaxed 30 placings of 3 pairs of endings, and has a work of separation of 1.01 J/m² for this one", "CaS ends, before relaxing and in one cell of its face, in CaS, CaS at 2.8 Å", "TiSi₂ ends, before relaxing and in one cell of its face, in Ti, Si at 0.6 Å, Si at 2.2 Å, Ti at 2.8 Å"], "other_endings": ["in the same DFT with TiSi₂ ending in Si, Ti at 0.6 Å, Si₂ at 2.6 Å, which ranks 0.17 J/m² behind: electron barrier 0.80 eV, hole barrier 2.60 eV, dipole +1.41 eV and work of separation 0.64 J/m², with a bare work function of 4.27 eV for TiSi₂ and Si–S nearest across (its joined cell's furthest atom, of Si, moved 0.35 Å)", "in the same DFT with TiSi₂ ending in Si₂, Ti at 2.0 Å, Si at 2.6 Å, which ranks 0.24 J/m² behind: electron barrier 1.69 eV, hole barrier 1.70 eV, dipole +1.53 eV and work of separation 0.65 J/m², with a bare work function of 5.28 eV for TiSi₂ and Si–S nearest across (its joined cell's furthest atom, of S, moved 0.49 Å)"], "bonding": "shortest distance across 2.76 Å (Ti–S, the film's atom first); contacts within 1.17 times their covalent radii and 0.7 Å of both atoms' shortest: Ti–S 6.2 per nm² at 2.76–2.83 Å, Si–Ca 1.5 per nm² at 3.05 Å, Ti–Ca 7.7 per nm² at 3.06–3.34 Å", "structure": {"cell_A": [[8.039, 0.0, 0.0], [0.0, 8.039, 0.0], [0.0, 0.0, 44.8]], "symbols": "Ca S Ca S Ca S Ca S Ca S Ca S Ca S Ca S Ca S Ca S Ca S Ca S Ca S Ca S Ca S Ca S Ca S Ca S Ca S Ca S Ca S Ca S Ca S Ca S Ca S Ca S Ca S Ca S Si Si Ti Si Si Ti Si Si Ti Si Si Ti Si Si Ti Si Si Ti Si Si Ti Si Si Ti Si Si Ti Si Si Ti Si Si Ti Si Si Ti Si Si Ti Si Si Ti Si Si Ti Si Si Ti Si Si Ti Si Si Ti Si Si Ti Si Si Ti", "substrate_atoms": 56, "positions_from_the_learned_potential_A": [[0.0, 8.04, 7.01], [2.01, 2.01, 6.93], [2.01, 2.01, 9.77], [0.0, 8.04, 9.81], [0.0, 0.0, 12.63], [2.01, 2.01, 12.63], [2.01, 2.01, 15.47], [0.0, 0.0, 15.47], [0.0, 0.0, 18.31], [2.01, 2.01, 18.31], [1.99, 2.02, 21.15], [0.0, 0.0, 21.13], [0.0, 0.01, 23.94], [1.87, 2.08, 24.03], [0.0, 4.02, 7.01], [2.01, 6.03, 6.93], [2.01, 6.03, 9.77], [0.0, 4.02, 9.81], [0.0, 4.02, 12.63], [2.01, 6.03, 12.63], [2.01, 6.03, 15.47], [0.0, 4.02, 15.47], [0.0, 4.02, 18.31], [2.01, 6.03, 18.31], [2.02, 6.05, 21.15], [8.04, 4.02, 21.13], [0.01, 4.03, 23.88], [2.08, 6.17, 24.03], [4.02, 8.04, 7.01], [6.03, 2.01, 6.93], [6.03, 2.01, 9.77], [4.02, 8.04, 9.81], [4.02, 0.0, 12.63], [6.03, 2.01, 12.63], [6.03, 2.01, 15.47], [4.02, 0.0, 15.47], [4.02, 0.0, 18.31], [6.03, 2.01, 18.31], [6.02, 1.99, 21.15], [4.02, 0.0, 21.13], [4.02, 0.01, 23.88], [5.96, 1.87, 24.03], [4.02, 4.02, 7.01], [6.03, 6.03, 6.93], [6.03, 6.03, 9.77], [4.02, 4.02, 9.81], [4.02, 4.02, 12.63], [6.03, 6.03, 12.63], [6.03, 6.03, 15.47], [4.02, 4.02, 15.47], [4.02, 4.02, 18.31], [6.03, 6.03, 18.31], [6.05, 6.02, 21.15], [4.02, 4.02, 21.2], [4.02, 4.02, 23.98], [6.17, 5.96, 24.03], [4.01, 0.01, 37.87], [1.61, 0.81, 37.85], [3.21, 1.61, 35.85], [2.41, 7.24, 35.38], [2.41, 3.22, 33.76], [1.61, 0.81, 33.17], [3.22, 1.62, 31.22], [2.4, 7.25, 31.19], [4.02, 0.01, 29.26], [1.64, 0.79, 28.57], [3.3, 1.51, 26.95], [0.96, 2.36, 26.56], [0.8, 6.44, 37.87], [6.43, 7.24, 37.85], [8.04, 0.0, 35.85], [7.23, 5.63, 35.38], [7.23, 1.61, 33.76], [6.43, 7.24, 33.17], [8.04, 0.01, 31.22], [7.22, 5.63, 31.18], [0.76, 6.45, 29.23], [6.39, 7.27, 28.56], [0.0, 0.0, 26.96], [5.7, 0.94, 26.56], [5.62, 4.83, 37.87], [3.21, 5.63, 37.85], [4.82, 6.43, 35.85], [4.02, 4.02, 35.38], [4.02, 0.01, 33.76], [3.21, 5.63, 33.17], [4.81, 6.44, 31.22], [4.02, 4.03, 31.21], [5.62, 4.84, 29.25], [3.16, 5.7, 28.68], [4.74, 6.55, 26.94], [2.34, 7.11, 26.57], [2.4, 3.22, 37.87], [8.04, 4.02, 37.85], [1.61, 4.83, 35.85], [0.8, 2.42, 35.38], [0.8, 6.44, 33.76], [8.04, 4.03, 33.17], [1.61, 4.85, 31.21], [0.81, 2.42, 31.18], [2.41, 3.22, 29.25], [0.0, 4.03, 28.62], [1.54, 4.79, 26.94], [7.08, 5.68, 26.56], [7.23, 1.62, 37.87], [4.82, 2.42, 37.85], [6.43, 3.22, 35.85], [5.63, 0.81, 35.38], [5.63, 4.83, 33.76], [4.82, 2.42, 33.17], [6.43, 3.21, 31.21], [5.63, 0.81, 31.19], [7.27, 1.6, 29.23], [4.87, 2.36, 28.68], [6.5, 3.26, 26.95], [4.02, 4.03, 27.03]], "relaxed_positions_A": [[0.0, 8.04, 7.01], [2.01, 2.01, 6.93], [2.01, 2.01, 9.77], [0.0, 8.04, 9.81], [0.0, 0.0, 12.63], [2.01, 2.01, 12.63], [2.01, 2.01, 15.47], [0.0, 0.0, 15.47], [0.0, 0.0, 18.31], [2.01, 2.01, 18.31], [1.99, 2.01, 21.15], [-0.0, 0.0, 21.12], [-0.0, 0.0, 23.94], [1.87, 2.08, 24.0], [0.0, 4.02, 7.01], [2.01, 6.03, 6.93], [2.01, 6.03, 9.77], [0.0, 4.02, 9.81], [0.0, 4.02, 12.63], [2.01, 6.03, 12.63], [2.01, 6.03, 15.47], [0.0, 4.02, 15.47], [0.0, 4.02, 18.31], [2.01, 6.03, 18.31], [2.01, 6.05, 21.15], [8.04, 4.02, 21.1], [-0.0, 4.02, 23.84], [2.08, 6.16, 23.99], [4.02, 8.04, 7.01], [6.03, 2.01, 6.93], [6.03, 2.01, 9.77], [4.02, 8.04, 9.81], [4.02, 0.0, 12.63], [6.03, 2.01, 12.63], [6.03, 2.01, 15.47], [4.02, 0.0, 15.47], [4.02, 0.0, 18.31], [6.03, 2.01, 18.31], [6.02, 1.99, 21.15], [4.02, 0.0, 21.12], [4.02, 0.0, 23.88], [5.96, 1.88, 23.99], [4.02, 4.02, 7.01], [6.03, 6.03, 6.93], [6.03, 6.03, 9.77], [4.02, 4.02, 9.81], [4.02, 4.02, 12.63], [6.03, 6.03, 12.63], [6.03, 6.03, 15.47], [4.02, 4.02, 15.47], [4.02, 4.02, 18.31], [6.03, 6.03, 18.31], [6.05, 6.03, 21.15], [4.02, 4.02, 21.18], [4.02, 4.02, 23.97], [6.17, 5.96, 24.0], [4.01, 0.01, 37.96], [1.6, 0.81, 37.94], [3.21, 1.61, 35.94], [2.41, 7.24, 35.47], [2.41, 3.23, 33.85], [1.6, 0.81, 33.26], [3.22, 1.61, 31.28], [2.4, 7.25, 31.27], [4.02, 0.01, 29.31], [1.62, 0.79, 28.61], [3.28, 1.53, 27.01], [0.92, 2.38, 26.57], [0.79, 6.44, 37.96], [6.43, 7.24, 37.94], [8.03, 0.01, 35.94], [7.23, 5.63, 35.47], [7.23, 1.62, 33.85], [6.43, 7.25, 33.26], [8.04, 0.01, 31.29], [7.22, 5.63, 31.26], [0.76, 6.46, 29.3], [6.41, 7.27, 28.61], [-0.0, 0.01, 26.99], [5.68, 0.92, 26.63], [5.62, 4.83, 37.96], [3.21, 5.63, 37.94], [4.82, 6.44, 35.94], [4.01, 4.03, 35.47], [4.02, 0.01, 33.85], [3.21, 5.64, 33.26], [4.81, 6.45, 31.28], [4.02, 4.03, 31.28], [5.63, 4.84, 29.32], [3.16, 5.68, 28.72], [4.76, 6.52, 27.01], [2.35, 7.13, 26.64], [2.4, 3.23, 37.96], [8.03, 4.03, 37.94], [1.6, 4.83, 35.94], [0.8, 2.42, 35.47], [0.8, 6.44, 33.85], [8.04, 4.03, 33.26], [1.6, 4.84, 31.27], [0.81, 2.43, 31.26], [2.41, 3.21, 29.32], [-0.0, 4.03, 28.63], [1.54, 4.79, 26.95], [7.12, 5.68, 26.57], [7.22, 1.62, 37.96], [4.82, 2.42, 37.94], [6.43, 3.22, 35.94], [5.62, 0.81, 35.47], [5.62, 4.83, 33.85], [4.82, 2.42, 33.26], [6.43, 3.21, 31.27], [5.64, 0.81, 31.27], [7.27, 1.6, 29.3], [4.87, 2.38, 28.72], [6.49, 3.27, 26.96], [4.01, 4.03, 27.03]], "largest_force_eV_per_A": 0.017}, "run_times": ["structure search with the learned potential PET-MAD and D3 (116 atoms): 125 s on 16 vCPUs (Intel Xeon).", "r²SCAN+rVV10 potentials and edges of a bulk crystal in our DFT code (2 atoms): 4 s on 16 vCPUs (AMD EPYC).", "HSE06 band edges of a bulk crystal in our DFT code (2 atoms): 10 s on 16 vCPUs (Intel Xeon).", "r²SCAN+rVV10 relaxation of a slab in our DFT code, 7 runs (56 to 116 atoms): 31 to 439 s each on 16 vCPUs (AMD EPYC, Intel Xeon).", "r²SCAN+rVV10 single point of a slab in our DFT code, 7 runs (56 to 116 atoms): 14 to 163 s each on 16 vCPUs (AMD EPYC, Intel Xeon)."]}